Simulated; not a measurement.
{"material": "P4/nmm BaZrN₂(001) on I4mm Pb₂ZrTiO₆(110) [perovskite (100)]", "family": "junctions of semiconductors and insulators", "design": {"substrate": "Pb2ZrTiO6", "film": "BaZrN2", "fit": 1}, "method": "One abrupt interface between two stoichiometric slabs in vacuum, at 0 K, with the film strained to the substrate. Indices are on the axes of each space group's standard setting. Each crystal was relaxed beforehand in r²SCAN+rVV10 in VASP. The learned potential PET-MAD ranked its faces and endings, and with D3 chose the arrangement, and but for magnetic metals and some other magnets set the film's thinning and inner displacements and each slab's far face, which DFT holds as they are. r²SCAN+rVV10 in our DFT code (PAW, 480 eV, dipole correction) relaxed up to 6 Å on each side of the interface, and the same atoms of each slab alone, for up to three pairs of endings. The values are those of the pair with the highest work of separation less the cost of its two cuts, which is the potential's less what the bare slabs gain in DFT. Band edges are those of the unstrained bulk crystals in HSE06, plus any spin–orbit shift, lined up by the atoms' potentials in each slab's middle, and followed to the interface along any field there. The spin–orbit shifts of Pb₂ZrTiO₆ are HSE06's own, on that build. They're how far the whole zone's edges move, against the mean potential, when the coupling is turned on. The spin–orbit shifts of BaZrN₂ are from r²SCAN in VASP.", "check_against_measurements": {"summary": "The valence offsets were compared with published measurements on 103 pairs, whatever face was measured, and the conduction offsets on 40, many of them derived from measured gaps. They were 0.91 and 0.93 eV off (root mean square). Half of the valence offsets were within 0.38 eV, but 19 missed by over 1 eV, and the worst by 3.9 eV. Sorted afterwards, those with a face that is said to be made neutral by a partly filled plane, or with a warning of a field, did no better than predicting no change, and those with a gap of over 6 eV were about 1.2 eV off. The work and the dipole are unchecked. About a fifth of the library was added after this comparison: most of its magnets, ordered alloys and semimetals, every crystal of over 24 atoms, and those with Pr, Nd or a noble gas.", "properties": {"valence offset": {"bar": "missed, with a mean error in a change of 0.92 eV, against a bar of 0.35 and 1.76 for predicting no change", "least_change_taken_as_resolved": "0.95 eV"}, "conduction offset": {"bar": "missed, with a mean error in a change of 0.70 eV, against a bar of 0.35 and 1.42 for predicting no change", "least_change_taken_as_resolved": "0.95 eV"}}}, "known_limit": "Our DFT code often warns that a k-mesh, which is shifted off Γ, lacks the crystal's symmetry. For 107 bulk crystals with that warning, the HSE06 gaps were within 0.1 eV of VASP's. Its effect on the slabs is untested.", "warnings": ["Pb₂ZrTiO₆ is a small ordered cell, which stands for a crystal whose mixed atoms are usually disordered. Its gap and band edges may differ from a random one's by a few tenths of an eV.", "Nothing tests how far the two crystals would react in time, or whether this interface could be grown. Other faces, endings or oxygen contents can give very different values."], "caution": "Some of these results are doubtful; see the notes after them.", "substrate": {"formula": "Pb2ZrTiO6", "space_group": "I4mm", "lattice_lengths_A": [5.683, 5.683, 8.287], "face": "(110)", "cells_in_the_ending": 1, "outer_planes_before_relaxing": "ZrTiO₄, Pb₂O₂ at 2.0 Å", "on_the_relaxed_bare_face": "each element's outermost atom lies at a depth of 0.0 Å for O, 0.1 Å for Zr, 0.2 Å for Ti and 1.7 Å for Pb", "hse06_gap_eV": 3.11, "r2scan_rvv10_gap_without_spin_orbit_coupling_eV": 2.58, "spin_orbit_coupling_included": true, "bare_ionisation_energy_eV": 5.82, "bare_electron_affinity_eV": 2.71}, "film": {"formula": "BaZrN2", "space_group": "P4/nmm", "lattice_lengths_A": [4.163, 4.163, 8.362], "face": "(001)", "cells_in_the_ending": 1, "outer_planes_before_relaxing": "BaN, Zr at 2.2 Å, N₂ at 2.9 Å", "on_the_relaxed_bare_face": "each element's outermost atom lies at a depth of 0.0 Å for Ba, 0.3 Å for N and 2.3 Å for Zr", "note": "The lattice lengths are the unstrained crystal's, and the bare levels the strained film's.", "hse06_gap_eV": 1.98, "r2scan_rvv10_gap_without_spin_orbit_coupling_eV": 1.43, "spin_orbit_coupling_included": true, "bare_ionisation_energy_eV": 2.46, "bare_electron_affinity_eV": 0.48}, "fit": "2 cells of BaZrN₂(001) on 1 of Pb₂ZrTiO₆(110), with [1-10] along [1-11], in 33.3 Å² and 98 atoms; the film is strained by −0.5% and −3.5% in the plane and +2.4% along its normal", "values": {"valence_offset_eV": 0.71, "conduction_offset_eV": -0.42, "work_of_separation_J_per_m2": 2.99, "shortest_distance_across_A": 2.03, "interface_dipole_eV": -2.65, "alignment": "straddling (type I), with the lower conduction edge in BaZrN₂ and the higher valence edge in BaZrN₂"}, "standard_errors": {}, "definitions": {"valence_offset_eV": "The film's valence edge less the substrate's.", "conduction_offset_eV": "The film's conduction edge less the substrate's.", "work_of_separation_J_per_m2": "The energy to part the interface into two relaxed slabs, with the film still strained.", "shortest_distance_across_A": "The shortest distance between an atom of the substrate and one of the film.", "interface_dipole_eV": "How far joining raises the film's levels against the substrate's, from where a common vacuum level puts them."}, "search": ["the learned potential PET-MAD, with D3's dispersion, relaxed 32 placings of 2 pairs of endings, and has a work of separation of 2.93 J/m² for this one", "Pb₂ZrTiO₆ ends, before relaxing and in one cell of its face, in ZrTiO₄, Pb₂O₂ at 2.0 Å", "BaZrN₂ ends, before relaxing and in one cell of its face, in BaN, Zr at 2.2 Å, N₂ at 2.9 Å", "Pb₂ZrTiO₆'s indices are on its ordered cell's axes, and its (110) is the (100) face of its parent perovskite"], "other_endings": [], "bonding": "shortest distance across 2.03 Å (N–Ti, the film's atom first); contacts within 1.17 times their covalent radii and 0.7 Å of both atoms' shortest: N–Ti 3.0 per nm² at 2.03 Å, N–Zr 3.0 per nm² at 2.20 Å, Ba–O 24.0 per nm² at 2.71–2.89 Å", "structure": {"cell_A": [[5.772, 0.0, 0.0], [-0.177, 5.769, 0.0], [0.0, 0.0, 57.6]], "symbols": "O Pb Pb O Zr Ti O O O O O Pb Pb O Zr Ti O O O O O Pb Pb O Zr Ti O O O O O Pb Pb O Zr Ti O O O O O Pb Pb O Zr Ti O O O O Ba N Zr N N Zr N Ba Ba N Zr N N Zr N Ba Ba N Zr N N Zr N Ba Ba N Zr N N Zr N Ba Ba N Zr N N Zr N Ba Ba N Zr N N Zr N Ba", "substrate_atoms": 50, "positions_from_the_learned_potential_A": [[4.8, 1.56, 7.15], [4.1, 3.86, 7.25], [1.29, 1.42, 7.18], [1.71, 3.7, 7.28], [4.5, 1.13, 9.15], [1.47, 4.09, 9.1], [3.43, 2.86, 9.2], [-0.03, 5.16, 9.04], [2.82, 5.53, 9.07], [0.63, 2.26, 9.25], [1.75, 3.92, 11.11], [1.43, 1.33, 11.26], [4.19, 4.09, 11.21], [4.72, 1.11, 11.24], [1.51, 4.14, 13.19], [4.49, 1.24, 13.19], [0.11, 5.5, 13.19], [3.18, 2.52, 13.19], [0.28, 2.45, 13.19], [3.16, 5.42, 13.19], [4.69, 1.05, 15.14], [4.25, 4.28, 15.2], [1.45, 1.39, 15.2], [1.72, 3.93, 15.26], [4.48, 1.25, 17.21], [1.52, 4.12, 17.21], [3.08, 2.61, 17.21], [0.2, 5.4, 17.21], [3.07, 5.33, 17.21], [0.36, 2.53, 17.21], [1.72, 3.93, 19.16], [1.45, 1.39, 19.22], [4.25, 4.28, 19.22], [4.69, 1.05, 19.28], [1.5, 4.14, 21.24], [4.49, 1.24, 21.23], [0.09, 5.48, 21.23], [3.19, 2.52, 21.23], [0.29, 2.43, 21.23], [3.15, 5.42, 21.23], [4.69, 1.04, 23.17], [4.22, 4.27, 23.18], [1.47, 1.44, 23.19], [1.75, 3.9, 23.29], [4.54, 1.2, 25.25], [1.55, 4.09, 25.34], [3.09, 2.59, 25.31], [0.21, 5.4, 25.29], [3.03, 5.36, 25.25], [0.32, 2.58, 25.25], [4.59, 1.16, 50.45], [1.7, 1.15, 50.04], [1.7, 1.15, 48.05], [3.1, 2.59, 47.2], [3.01, 5.48, 47.36], [4.58, 1.15, 46.53], [4.58, 1.15, 44.52], [1.7, 1.16, 44.3], [4.58, 1.16, 41.73], [1.7, 1.15, 41.5], [1.7, 1.15, 39.5], [3.09, 2.59, 38.66], [3.01, 5.48, 38.8], [4.58, 1.15, 37.96], [4.58, 1.15, 35.96], [1.7, 1.16, 35.73], [4.58, 1.16, 33.16], [1.7, 1.15, 32.94], [1.7, 1.15, 30.94], [3.09, 2.6, 30.1], [3.0, 5.47, 30.25], [4.59, 1.15, 29.43], [4.6, 1.13, 27.46], [1.69, 1.17, 27.14], [1.62, 4.04, 50.45], [4.49, 4.03, 50.04], [4.49, 4.04, 48.05], [0.12, 5.48, 47.2], [0.21, 2.59, 47.36], [1.61, 4.04, 46.53], [1.61, 4.04, 44.52], [4.49, 4.04, 44.3], [1.61, 4.04, 41.73], [4.49, 4.04, 41.5], [4.49, 4.04, 39.5], [0.12, 5.48, 38.66], [0.21, 2.6, 38.8], [1.61, 4.04, 37.96], [1.61, 4.04, 35.96], [4.49, 4.04, 35.73], [1.61, 4.04, 33.16], [4.49, 4.04, 32.94], [4.49, 4.04, 30.94], [0.13, 5.48, 30.12], [0.22, 2.6, 30.25], [1.61, 4.04, 29.4], [1.61, 4.04, 27.4], [4.48, 4.04, 27.14]], "relaxed_positions_A": [[4.8, 1.56, 7.15], [4.1, 3.86, 7.25], [1.29, 1.42, 7.18], [1.71, 3.7, 7.28], [4.5, 1.13, 9.15], [1.47, 4.09, 9.1], [3.43, 2.86, 9.2], [-0.03, 5.16, 9.04], [2.82, 5.53, 9.07], [0.63, 2.26, 9.25], [1.75, 3.92, 11.11], [1.43, 1.33, 11.26], [4.19, 4.09, 11.21], [4.72, 1.11, 11.24], [1.51, 4.14, 13.19], [4.49, 1.24, 13.19], [0.11, 5.5, 13.19], [3.18, 2.52, 13.19], [0.28, 2.45, 13.19], [3.16, 5.42, 13.19], [4.69, 1.05, 15.14], [4.25, 4.28, 15.2], [1.45, 1.39, 15.2], [1.72, 3.93, 15.26], [4.48, 1.25, 17.21], [1.52, 4.12, 17.21], [3.08, 2.61, 17.21], [0.2, 5.4, 17.21], [3.07, 5.33, 17.21], [0.36, 2.53, 17.21], [1.72, 3.93, 19.16], [1.45, 1.39, 19.22], [4.25, 4.28, 19.22], [4.69, 1.05, 19.28], [1.5, 4.14, 21.24], [4.5, 1.24, 21.23], [0.1, 5.49, 21.23], [3.19, 2.51, 21.23], [0.29, 2.44, 21.23], [3.16, 5.42, 21.23], [4.69, 1.05, 23.17], [4.21, 4.26, 23.19], [1.47, 1.44, 23.19], [1.75, 3.89, 23.29], [4.54, 1.19, 25.26], [1.56, 4.09, 25.36], [3.1, 2.59, 25.31], [0.21, 5.4, 25.29], [3.03, 5.36, 25.25], [0.33, 2.57, 25.25], [4.6, 1.15, 50.48], [1.7, 1.14, 50.06], [1.7, 1.15, 48.08], [3.1, 2.59, 47.23], [3.01, 5.47, 47.39], [4.59, 1.15, 46.55], [4.59, 1.15, 44.55], [1.7, 1.15, 44.33], [4.59, 1.15, 41.76], [1.7, 1.15, 41.53], [1.7, 1.15, 39.53], [3.1, 2.59, 38.69], [3.01, 5.48, 38.83], [4.59, 1.15, 37.99], [4.59, 1.15, 35.99], [1.7, 1.15, 35.76], [4.59, 1.15, 33.19], [1.7, 1.15, 32.97], [1.7, 1.15, 30.97], [3.1, 2.6, 30.13], [3.01, 5.47, 30.27], [4.59, 1.15, 29.44], [4.6, 1.13, 27.46], [1.69, 1.16, 27.14], [1.62, 4.04, 50.48], [4.5, 4.02, 50.06], [4.5, 4.03, 48.08], [0.13, 5.47, 47.23], [0.21, 2.59, 47.39], [1.61, 4.03, 46.55], [1.61, 4.03, 44.55], [4.5, 4.03, 44.33], [1.61, 4.03, 41.76], [4.5, 4.03, 41.53], [4.5, 4.03, 39.53], [0.13, 5.47, 38.69], [0.21, 2.59, 38.83], [1.61, 4.03, 37.99], [1.61, 4.03, 35.99], [4.5, 4.03, 35.76], [1.61, 4.03, 33.19], [4.5, 4.03, 32.97], [4.5, 4.03, 30.97], [0.13, 5.47, 30.15], [0.22, 2.6, 30.27], [1.61, 4.03, 29.42], [1.61, 4.03, 27.4], [4.48, 4.04, 27.14]], "largest_force_eV_per_A": 0.007}, "notes_on_the_results": {"warnings": ["The comparison with measurements had no search of the whole zone, and took every spin–orbit shift from r²SCAN, so it doesn't test how the edges of Pb₂ZrTiO₆ are found here."]}, "run_times": ["structure search with the learned potential PET-MAD and D3 (98 atoms): 253 s on 16 vCPUs (AMD EPYC).", "r²SCAN+rVV10 potentials and edges of a bulk crystal in our DFT code, 2 runs (8 to 10 atoms): 4 to 7 s each on 16 vCPUs (AMD EPYC).", "HSE06 band edges of a bulk crystal in our DFT code, 2 runs (8 to 10 atoms): 23 to 39 s each on 16 vCPUs (AMD EPYC, Intel Xeon).", "r²SCAN+rVV10 relaxation of a slab in our DFT code, 3 runs (48 to 98 atoms): 47 to 630 s each on 16 vCPUs (AMD EPYC, Intel Xeon).", "r²SCAN+rVV10 single point of a slab in our DFT code, 3 runs (48 to 98 atoms): 18 to 118 s each on 16 vCPUs (AMD EPYC, Intel Xeon).", "HSE06 band edges of Pb₂ZrTiO₆, at listed points and over the zone, in our DFT code (10 atoms): 21 s on 16 vCPUs (AMD EPYC).", "HSE06 band edges of Pb₂ZrTiO₆ over the zone, without and with spin–orbit coupling, each started from r²SCAN, in our DFT code (10 atoms): 351 s on 16 vCPUs (Intel Xeon).", "HSE06 band edges of BaZrN₂, at listed points and over the zone, in our DFT code (8 atoms): 10 s on 16 vCPUs (AMD EPYC)."]}